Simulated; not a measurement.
{"material": "P-43m Cu₃NbSe₄(100) on R-3m NaInSe₂(10-14)", "family": "junctions of semiconductors and insulators", "design": {"substrate": "NaInSe2", "film": "Cu3NbSe4", "fit": 1}, "method": "One abrupt interface between two stoichiometric slabs in vacuum, at 0 K, with the film strained to the substrate. Indices are on the axes of each space group's standard setting. Each crystal was relaxed beforehand in r²SCAN+rVV10 in VASP. The learned potential PET-MAD ranked its faces and endings, and with D3 chose the arrangement, and but for magnetic metals and some other magnets set the film's thinning and inner displacements and each slab's far face, which DFT holds as they are. r²SCAN+rVV10 in our DFT code (PAW, 480 eV, dipole correction) relaxed up to 6 Å on each side of the interface, and the same atoms of each slab alone, for up to three pairs of endings. The values are those of the pair with the highest work of separation less the cost of its two cuts, which is the potential's less what the bare slabs gain in DFT. That pair's bare film is then compared, by its shape, with a table, made once beforehand, of the substrates that this library's calculations relaxed for the same cut of its face. Here the most like of them lies clearly above the lowest in a cell that tiles this one, of those with no more paired anions. So the film is also started from that lowest slab, strained to fit, and relaxed and run in the same way as the search's. It ends 0.20 J/m² lower, so the work of separation, the film's bare levels and the dipole are that film's. The field that carries the film's band edges to the interface in the joined cell is still fitted with the search's own film. Band edges are those of the unstrained bulk crystals in HSE06, plus any spin–orbit shift, lined up by the atoms' potentials in each slab's middle, and followed to the interface along any field there. The spin–orbit shifts of NaInSe₂ and Cu₃NbSe₄ are from r²SCAN in VASP.", "check_against_measurements": {"summary": "The valence offsets were compared with published measurements on 103 pairs, whatever face was measured, and the conduction offsets on 40, many of them derived from measured gaps. They were 0.91 and 0.93 eV off (root mean square). Half of the valence offsets were within 0.38 eV, but 19 missed by over 1 eV, and the worst by 3.9 eV. Sorted afterwards, those with a face that is said to be made neutral by a partly filled plane, or with a warning of a field, did no better than predicting no change, and those with a gap of over 6 eV were about 1.2 eV off. The work and the dipole are unchecked. About a fifth of the library was added after this comparison: most of its magnets, ordered alloys and semimetals, every crystal of over 24 atoms, and those with Pr, Nd or a noble gas.", "properties": {"valence offset": {"bar": "missed, with a mean error in a change of 0.92 eV, against a bar of 0.35 and 1.76 for predicting no change", "least_change_taken_as_resolved": "0.95 eV"}, "conduction offset": {"bar": "missed, with a mean error in a change of 0.70 eV, against a bar of 0.35 and 1.42 for predicting no change", "least_change_taken_as_resolved": "0.95 eV"}}}, "known_limit": "Our DFT code often warns that a k-mesh, which is shifted off Γ, lacks the crystal's symmetry. For 107 bulk crystals with that warning, the HSE06 gaps were within 0.1 eV of VASP's. Its effect on the slabs is untested.", "warnings": ["Nothing tests how far the two crystals would react in time, or whether this interface could be grown. Other faces, endings or oxygen contents can give very different values."], "caution": "Some of these results are doubtful; see the notes after them.", "substrate": {"formula": "NaInSe2", "space_group": "R-3m", "lattice_lengths_A": [3.979, 3.979, 20.692], "face": "(10-14)", "cells_in_the_ending": 1, "outer_planes_before_relaxing": "NaInSe₂, NaInSe₂ at 3.0 Å", "on_the_relaxed_bare_face": "each element's outermost atom lies at a depth of 0.0 Å for Se, 0.2 Å for Na and 0.5 Å for In", "hse06_gap_eV": 1.78, "r2scan_rvv10_gap_without_spin_orbit_coupling_eV": 1.46, "spin_orbit_coupling_included": true, "bare_ionisation_energy_eV": 5.6, "bare_electron_affinity_eV": 3.82}, "film": {"formula": "Cu3NbSe4", "space_group": "P-43m", "lattice_lengths_A": [5.622, 5.622, 5.622], "face": "(100)", "cells_in_the_ending": 2, "outer_planes_before_relaxing": "Cu, Se₄ at 1.4 Å, Cu₄Nb₂ at 2.8 Å", "on_the_relaxed_bare_face": "each element's outermost atom lies at a depth of 0.0 Å for Se, 1.4 Å for Cu and 1.4 Å for Nb", "note": "The lattice lengths are the unstrained crystal's, and the bare levels the strained film's.", "hse06_gap_eV": 2.15, "r2scan_rvv10_gap_without_spin_orbit_coupling_eV": 1.51, "spin_orbit_coupling_included": true, "bare_ionisation_energy_eV": 6.15, "bare_electron_affinity_eV": 4.0}, "fit": "2 cells of Cu₃NbSe₄(100) on 2 of NaInSe₂(10-14), with [011] along [1-210], in 66.0 Å² and 128 atoms; the film is strained by +4.2% and +0.1% in the plane and −0.7% along its normal", "values": {"valence_offset_eV": 0.04, "conduction_offset_eV": 0.41, "work_of_separation_J_per_m2": 0.52, "shortest_distance_across_A": 2.28, "interface_dipole_eV": 0.59, "alignment": "between types I and II, as the two valence edges are nearly level"}, "standard_errors": {}, "definitions": {"valence_offset_eV": "The film's valence edge less the substrate's.", "conduction_offset_eV": "The film's conduction edge less the substrate's.", "work_of_separation_J_per_m2": "The energy to part the interface into two relaxed slabs, with the film still strained.", "shortest_distance_across_A": "The shortest distance between an atom of the substrate and one of the film.", "interface_dipole_eV": "How far joining raises the film's levels against the substrate's, from where a common vacuum level puts them."}, "search": ["the learned potential PET-MAD, with D3's dispersion, relaxed 32 placings, and has a work of separation of 0.75 J/m² for this one, against its own bare slabs", "NaInSe₂ ends, before relaxing and in one cell of its face, in NaInSe₂, NaInSe₂ at 3.0 Å", "Cu₃NbSe₄(100) is made neutral by a partly filled outer plane, and ends, before relaxing and in 2 cells of its face, in Cu, Se₄ at 1.4 Å, Cu₄Nb₂ at 2.8 Å"], "other_endings": [], "bonding": "shortest distance across 2.28 Å (Cu–Se, the film's atom first); contacts within 1.17 times their covalent radii and 0.7 Å of both atoms' shortest: Cu–Se 1.5 per nm² at 2.28 Å, Se–Na 3.0 per nm² at 3.10 Å", "structure": {"cell_A": [[7.959, 0.0, 0.0], [0.0, 8.288, 0.0], [0.0, 0.0, 57.6]], "symbols": "Se Na In Se Se Na In Se Se Na In Se Se Na In Se Se Na In Se Se Na In Se Se Na In Se Se Na In Se Se Na In Se Se Na In Se Se Na In Se Se Na In Se Se Na In Se Se Na In Se Se Na In Se Se Na In Se Cu Se Se Se Se Cu Cu Nb Cu Cu Nb Se Se Se Se Cu Cu Se Se Se Se Cu Cu Nb Cu Cu Nb Se Se Se Se Cu Cu Se Se Se Se Cu Cu Nb Cu Cu Nb Se Se Se Se Cu Cu Se Se Se Se Cu Cu Nb Cu Cu Nb Se Se Se Se Cu", "substrate_atoms": 64, "positions_from_the_learned_potential_A": [[0.01, 5.41, 6.86], [2.0, 3.14, 7.07], [1.99, 7.16, 7.36], [3.98, 0.83, 7.19], [1.99, 7.31, 10.01], [0.0, 5.08, 9.89], [0.0, 0.97, 9.95], [1.99, 2.87, 10.06], [0.0, 0.95, 12.74], [1.99, 7.02, 12.84], [1.99, 2.88, 12.84], [3.98, 4.8, 12.94], [1.99, 2.87, 15.61], [0.0, 0.64, 15.71], [0.0, 4.79, 15.71], [1.99, 6.71, 15.8], [0.0, 4.78, 18.47], [1.99, 2.56, 18.57], [1.99, 6.7, 18.57], [3.98, 0.34, 18.67], [1.99, 6.69, 21.34], [0.0, 4.47, 21.44], [0.0, 0.32, 21.44], [1.99, 2.25, 21.54], [7.95, 0.34, 24.2], [1.99, 6.39, 24.4], [1.99, 2.25, 24.32], [3.98, 4.18, 24.34], [1.99, 2.26, 27.07], [0.08, 0.06, 27.12], [0.05, 4.21, 27.07], [1.99, 6.02, 27.39], [3.99, 5.41, 6.86], [5.97, 3.14, 7.07], [5.97, 7.16, 7.36], [7.96, 0.83, 7.19], [5.97, 7.31, 10.01], [3.98, 5.08, 9.89], [3.98, 0.97, 9.95], [5.97, 2.87, 10.06], [3.98, 0.95, 12.74], [5.97, 7.02, 12.84], [5.97, 2.88, 12.84], [7.96, 4.8, 12.94], [5.97, 2.87, 15.61], [3.98, 0.64, 15.71], [3.98, 4.79, 15.71], [5.97, 6.71, 15.8], [3.98, 4.78, 18.47], [5.97, 2.56, 18.57], [5.97, 6.7, 18.57], [7.96, 0.34, 18.67], [5.97, 6.69, 21.34], [3.98, 4.47, 21.44], [3.98, 0.32, 21.44], [5.97, 2.25, 21.54], [3.98, 0.34, 24.2], [5.97, 6.41, 24.27], [5.97, 2.26, 24.34], [7.95, 4.17, 24.35], [5.96, 2.34, 27.1], [3.89, 0.04, 27.11], [3.92, 4.21, 27.07], [5.96, 6.06, 27.17], [1.97, 3.96, 50.74], [1.98, 1.91, 49.6], [1.98, 6.0, 49.59], [5.96, 6.04, 49.61], [5.96, 1.86, 49.61], [7.91, 1.9, 48.18], [4.02, 1.91, 48.18], [1.98, 3.95, 48.18], [4.02, 6.0, 48.18], [7.9, 6.0, 48.18], [5.96, 8.1, 48.32], [3.99, 3.95, 46.8], [7.93, 3.95, 46.81], [7.95, 8.1, 46.87], [3.97, 8.1, 46.87], [1.98, 3.96, 45.45], [5.96, 8.1, 45.45], [1.99, 1.94, 44.05], [1.97, 5.97, 44.05], [5.97, 6.08, 44.05], [5.95, 1.83, 44.05], [7.95, 1.89, 42.64], [3.97, 1.88, 42.62], [1.98, 3.95, 42.66], [3.97, 6.03, 42.64], [7.95, 6.03, 42.62], [5.96, 8.1, 42.66], [3.99, 3.96, 41.26], [7.94, 3.95, 41.26], [0.01, 8.11, 41.26], [3.96, 8.1, 41.26], [1.98, 3.96, 39.87], [5.96, 8.1, 39.87], [1.99, 1.94, 38.47], [1.97, 5.97, 38.47], [5.97, 6.08, 38.47], [5.95, 1.83, 38.47], [7.95, 1.89, 37.05], [3.97, 1.88, 37.04], [1.98, 3.95, 37.08], [3.97, 6.03, 37.05], [7.95, 6.03, 37.04], [5.96, 8.1, 37.08], [3.99, 3.96, 35.68], [7.94, 3.95, 35.68], [0.01, 8.11, 35.68], [3.96, 8.1, 35.68], [1.98, 3.94, 34.26], [5.96, 8.13, 34.33], [1.98, 1.95, 32.84], [1.98, 5.92, 32.85], [5.96, 6.09, 32.98], [5.96, 1.87, 32.95], [7.92, 1.92, 31.49], [4.01, 1.92, 31.49], [1.98, 3.95, 31.4], [4.02, 5.97, 31.5], [7.9, 5.97, 31.5], [5.96, 8.12, 31.6], [4.07, 3.94, 30.13], [7.86, 3.94, 30.13], [0.02, 8.06, 30.19], [3.95, 8.06, 30.19], [5.96, 7.28, 29.1]], "relaxed_positions_A": [[0.01, 5.41, 6.86], [2.0, 3.14, 7.07], [1.99, 7.16, 7.36], [3.98, 0.83, 7.19], [1.99, 7.31, 10.01], [0.0, 5.08, 9.89], [0.0, 0.97, 9.95], [1.99, 2.87, 10.06], [0.0, 0.95, 12.74], [1.99, 7.02, 12.84], [1.99, 2.88, 12.84], [3.98, 4.8, 12.94], [1.99, 2.87, 15.61], [0.0, 0.64, 15.71], [0.0, 4.79, 15.71], [1.99, 6.71, 15.8], [0.0, 4.78, 18.47], [1.99, 2.56, 18.57], [1.99, 6.7, 18.57], [3.98, 0.34, 18.67], [1.99, 6.69, 21.34], [0.0, 4.47, 21.44], [0.0, 0.32, 21.44], [1.99, 2.25, 21.54], [7.96, 0.33, 24.22], [1.99, 6.38, 24.39], [1.99, 2.24, 24.31], [3.98, 4.17, 24.34], [1.99, 2.26, 27.09], [0.08, 0.05, 27.12], [0.06, 4.2, 27.05], [1.99, 6.03, 27.38], [3.99, 5.41, 6.86], [5.97, 3.14, 7.07], [5.97, 7.16, 7.36], [7.96, 0.83, 7.19], [5.97, 7.31, 10.01], [3.98, 5.08, 9.89], [3.98, 0.97, 9.95], [5.97, 2.87, 10.06], [3.98, 0.95, 12.74], [5.97, 7.02, 12.84], [5.97, 2.88, 12.84], [7.96, 4.8, 12.94], [5.97, 2.87, 15.61], [3.98, 0.64, 15.71], [3.98, 4.79, 15.71], [5.97, 6.71, 15.8], [3.98, 4.78, 18.47], [5.97, 2.56, 18.57], [5.97, 6.7, 18.57], [7.96, 0.34, 18.67], [5.97, 6.69, 21.34], [3.98, 4.47, 21.44], [3.98, 0.32, 21.44], [5.97, 2.25, 21.54], [3.98, 0.33, 24.22], [5.97, 6.41, 24.26], [5.97, 2.24, 24.34], [7.95, 4.17, 24.34], [5.97, 2.34, 27.13], [3.89, 0.04, 27.12], [3.92, 4.2, 27.05], [5.97, 6.06, 27.18], [1.97, 3.95, 50.77], [1.99, 1.91, 49.63], [1.98, 5.99, 49.62], [5.96, 6.04, 49.64], [5.97, 1.86, 49.64], [7.91, 1.9, 48.21], [4.02, 1.9, 48.21], [1.99, 3.95, 48.2], [4.02, 5.99, 48.21], [7.91, 5.99, 48.21], [5.96, 8.09, 48.35], [3.99, 3.95, 46.83], [7.93, 3.95, 46.83], [7.95, 8.09, 46.9], [3.97, 8.09, 46.9], [1.98, 3.95, 45.48], [5.96, 8.09, 45.48], [1.99, 1.93, 44.08], [1.98, 5.96, 44.08], [5.97, 6.08, 44.08], [5.96, 1.82, 44.08], [7.95, 1.88, 42.66], [3.98, 1.88, 42.65], [1.98, 3.95, 42.69], [3.97, 6.02, 42.66], [7.96, 6.02, 42.65], [5.96, 8.09, 42.69], [3.99, 3.96, 41.29], [7.94, 3.95, 41.29], [0.01, 8.1, 41.29], [3.96, 8.09, 41.29], [1.98, 3.95, 39.89], [5.96, 8.09, 39.89], [1.99, 1.93, 38.5], [1.98, 5.96, 38.5], [5.97, 6.08, 38.5], [5.96, 1.82, 38.5], [7.95, 1.88, 37.08], [3.98, 1.88, 37.07], [1.98, 3.95, 37.11], [3.97, 6.02, 37.08], [7.96, 6.02, 37.07], [5.96, 8.09, 37.11], [3.99, 3.96, 35.7], [7.94, 3.95, 35.71], [0.01, 8.1, 35.7], [3.96, 8.09, 35.71], [1.98, 3.93, 34.28], [5.96, 8.13, 34.35], [1.98, 1.94, 32.87], [1.98, 5.93, 32.89], [5.96, 6.08, 33.0], [5.96, 1.86, 32.96], [7.92, 1.91, 31.51], [4.01, 1.91, 31.5], [1.98, 3.94, 31.44], [4.02, 5.96, 31.54], [7.91, 5.96, 31.54], [5.96, 8.11, 31.62], [4.06, 3.94, 30.17], [7.87, 3.94, 30.17], [0.01, 8.04, 30.2], [3.96, 8.04, 30.2], [5.96, 7.31, 29.09]], "largest_force_eV_per_A": 0.069}, "notes_on_the_results": {"warnings": ["The slab of Cu₃NbSe₄ carries a field, by which its levels are put 0.14 eV higher at the interface than in its middle. The values are less sure for that.", "Cu₃NbSe₄'s bare levels, and so the dipole, are those of its partly filled plane, and may be far from a real surface's. So may the line-up, where the crystals hardly bond.", "Alone, the slab of Cu₃NbSe₄ has rearranged, moving an atom of Cu by 4.0 Å. Its bare levels are that slab's, and the work is measured against it.", "The joined cell is the search's own, and wasn't started again from the lower bare film, so it may not be the lowest. A lower one would have a higher work, and could have another line-up and dipole.", "The comparison with measurements had each search's own bare slabs and joined cell, so it doesn't test a work that is found this way."]}, "run_times": ["structure search with the learned potential PET-MAD and D3 (128 atoms): 237 s on 16 vCPUs (AMD EPYC).", "r²SCAN+rVV10 potentials and edges of a bulk crystal in our DFT code, 2 runs (4 to 8 atoms): 6 to 10 s each on 16 vCPUs (AMD EPYC).", "HSE06 band edges of a bulk crystal in our DFT code, 2 runs (4 to 8 atoms): 7 to 23 s each on 16 vCPUs (AMD EPYC).", "r²SCAN+rVV10 relaxation of a slab in our DFT code, 3 runs (64 to 128 atoms): 56 to 560 s each on 16 vCPUs (Intel Xeon).", "r²SCAN+rVV10 single point of a slab in our DFT code, 3 runs (64 to 128 atoms): 135 to 1,370 s each on 16 vCPUs (Intel Xeon).", "r²SCAN+rVV10 relaxation of the film that starts from the table's slab in our DFT code (64 atoms): 152 s on 16 vCPUs (Intel Xeon).", "r²SCAN+rVV10 single point of the film that starts from the table's slab in our DFT code (64 atoms): 456 s on 16 vCPUs (Intel Xeon).", "HSE06 band edges of NaInSe₂, at listed points and over the zone, in our DFT code (4 atoms): 18 s on 16 vCPUs (AMD EPYC).", "HSE06 band edges of Cu₃NbSe₄, at listed points and over the zone, in our DFT code (8 atoms): 19 s on 16 vCPUs (AMD EPYC)."]}